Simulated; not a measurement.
{"reaction": "Mo(MeCp)(CO)2(NO) + SiH(NH2)3 → MoH(CO)2(NO) + Si(NH2)3(cyclo[C(CH3)CHCHCHCH])", "site": "SiH(NH2)3 stands for a hydride on nitride. The surface is silicon nitride.", "what": "Exchange. It breaks Mo–C and Si–H, and makes Mo–H and Si–C.", "abbreviations": {"MeCp": "methylcyclopentadienyl, C6H7"}, "about": "In area-selective deposition, unwanted growth often starts at a few sites or flaws of the surface that should stay bare. This is one first reaction at such a site, of a precursor, a fragment of one, an inhibitor, a co-reactant or a by-product. The second reactant is a small molecule that stands for one site of a surface, and its other groups only cap the bonds that would go on into the solid. It's free in the gas, so it lacks the solid's stiffness, crowding and neighbouring sites, and a cap that bends round and binds can set a value or a trend. Each molecule is taken as a monomer, though some dimerise, as many of Al's do. The entropies and rates are those of two free molecules, so they don't give a chance of sticking to a surface. The reaction was listed by rule, so the same pair may react faster in another way, and its molecules may never have been made. A complex may be held by a cap, and needn't be the lowest. Formulas show which atoms were joined at the start, and no multiple bonds.", "method": {"program": "PySCF 2.15.1, in Gaussian basis sets with density fitting. Elements beyond Kr have scalar-relativistic core potentials, and lighter ones no relativity.", "search": "The learned potential OrbMol-v2 searched each molecule's shapes, conformers and spins. It sought the path from random guesses with the bonds half made, and by drawing the free molecules together, and followed each saddle down on both sides. Isomers of one complex are taken to interconvert freely.", "structures": "The lowest few forms of each molecule and the lowest path's saddles were relaxed in ωB97X-D3(BJ), in def2-TZVP with def2-SVP on C and H. So were that path's intermediates, and the reactants' complex and the deepest one where the potential binds them by over 34 kJ/mol, in one whole spin. That functional also gave the harmonic vibrations (by finite differences), the dipoles, the Mayer bond orders and the Hirshfeld charges, whose free atoms are spherical, spin-restricted Hartree–Fock ones.", "energies": "Single points on those structures in def2-TZVPD, with no counterpoise correction. ωB97M-V is the main method, and each molecule has the spin that is lowest in it. Open shells are unrestricted, and so is a singlet saddle, pair's complex or molecule with a partly filled d shell, where ωB97X-D3(BJ) finds that lower. Those states were tested for stability only in that functional, from which the others start. The d⁰ molecules of Cr, Ru and Os were tested too, unless a doubt says otherwise, but are taken as open shells only where all four functionals prefer that by 8 kJ/mol or more, since exact exchange favours it. Other singlet molecules are restricted and untested. r²SCAN has no exact exchange, and usually puts barriers too low. Spin–orbit coupling is left out, but for the levels of free O, OH and halogen atoms, which are from separate first-order PBE0 runs in our DFT code.", "thermal_terms": "Ideal gases at 1 bar, of rigid rotors with unscaled harmonic vibrations, each in one conformer. The entropy of modes under about 100 cm⁻¹ is damped by Grimme's formula. All the methods share these terms.", "rates": "Transition-state theory from the free reactants over each saddle, with Eckart's tunnelling. That is in series with their meeting, as hard spheres 5 Å across, and with the products' parting, by detailed balance with such a meeting (or for a single product, with its falling apart at kT/h). They're forward rates, in the limit of high pressure, with any complex in a steady state. An error of 10 kJ/mol changes one eightfold at 300 °C. The shared entropies' error can be tenfold too, and isn't in the spread."}, "known_errors": ["Against measurements on small molecules, ωB97M-V missed three of our five marks. Its reaction enthalpies are off by 7 kJ/mol on average (8%) in 27 cases with no transition metal, which passed, and by 20 (24%) in 14 with one, which missed. Its 16 rates of abstraction are off threefold on average, which passed. Its 12 other rates are off twentyfold, and their changes between like cases by 106%, which missed. The worst are its only two of transition metals: Ti(NMe2)4 with NH3 is ten million times too slow, for no known reason, and Fe(CO)4 with H2, which changes spin, 20,000 times too fast. Its 20 activation energies are off by 7 kJ/mol (42%), which missed. In that order CCSD(T), which lacks that Ti case, is off by 6%, 16%, elevenfold, eightfold and 21%. Four more cases have no calculated rate. Nearly all the rates are of silanes and germanes, and none is of Mo, W, Ru, Rh or Ir, nor of an exchange between centres, a silylation, an addition to an oxo or a transfer of O.", "In 47 random cases with a rate, most of them small, a separate search from other random starts gave one over ten times higher in 1 (2%), by 300,000 times, and over ten times lower in 2.", "DFT refines only the potential's lowest saddle for a stage, unless that fails. ", "No site's model was checked against a measurement on a surface. So a small difference between two sites may be chance."], "molecules": {"Mo(MeCp)(CO)2(NO)": {"spin": "singlet", "reacting_bonds": ["Mo–C 2.33 Å, order 0.40; summed over that group's 5 donor atoms, 1.75"], "charges_e": ["Mo +0.35"], "dipole_D": 3.97, "symmetry_number": 1}, "SiH(NH2)3": {"spin": "singlet", "reacting_bonds": ["Si–H 1.49 Å, order 0.95"], "charges_e": ["Si +0.42"], "dipole_D": 1.11, "symmetry_number": 1}, "MoH(CO)2(NO)": {"spin": "singlet", "reacting_bonds": ["Mo–H 1.79 Å, order 0.90"], "charges_e": ["Mo +0.47"], "dipole_D": 3.24, "symmetry_number": 1}, "Si(NH2)3(cyclo[C(CH3)CHCHCHCH])": {"spin": "singlet", "reacting_bonds": ["Si–C 1.92 Å, order 0.86"], "charges_e": ["Si +0.45"], "dipole_D": 1.09, "symmetry_number": 1}}, "reaction_enthalpy_at_298_K_kJ_mol": {"ωB97M-V": 303.5, "PW6B95-D3(BJ)": 315.6, "PBE0-D3(BJ)": 305.0, "r²SCAN-D4": 304.9, "range": "12.1 kJ/mol, 4% of their mean size", "signs": "agree"}, "of_which_zero_point_kJ_mol": -10.6, "reaction_entropy_at_298_K_J_mol_K": 27.2, "ωB97M-V_reaction_free_energy_at_1_bar_kJ_mol": {"100 °C": 293.0, "200 °C": 289.6, "300 °C": 285.9, "400 °C": 282.1}, "paths": [{"whole_spin": "singlet", "tries": 124, "path": "The lowest found. A lower one may exist.", "stages": [{"saddle_between": "the reactants' complex and the products' complex, by descents on the potential, whose saddle is like this one", "imaginary_mode_cm-1": "173i", "enthalpy_over_the_free_reactants_at_298_K_kJ_mol": {"ωB97M-V": 153.5, "PW6B95-D3(BJ)": 142.8, "PBE0-D3(BJ)": 136.7, "r²SCAN-D4": 135.3, "range": "18.2 kJ/mol, 13% of their mean size", "signs": "agree"}, "of_which_zero_point_kJ_mol": 8.2, "entropy_at_298_K_J_mol_K": -217.8, "parting": ["Mo–C 2.47 Å, order 0.36; summed over that group's 5 donor atoms, 0.54", "Si–H 1.62 Å, order 0.59"], "forming": ["Mo–H 1.92 Å, order 0.36", "Si–C 2.24 Å, order 0.60"], "other_bonds_between_the_two": ["Mo–Si 2.77 Å, order 0.28", "Mo–N 2.25 Å, order 0.40"], "charge_on_the_first_reactants_atoms_e": -0.04, "structure_Å": "Mo 0.00 0.00 0.00; C -1.39 -4.03 0.32; H -1.81 -4.39 1.27; H -1.15 -4.90 -0.30; H -2.18 -3.46 -0.19; C -0.17 -3.15 0.57; C -0.34 -1.97 1.44; H -1.31 -1.53 1.68; C 0.83 -1.79 2.18; H 1.00 -1.01 2.92; C 1.76 -2.83 1.84; H 2.77 -2.93 2.22; C 1.13 -3.67 0.93; H 1.59 -4.58 0.51; C 1.24 1.18 1.05; O 1.94 1.87 1.64; C 0.09 1.27 -1.53; O 0.12 2.02 -2.40; N -1.41 0.90 0.62; O -2.34 1.49 1.00; N 0.61 -3.92 -2.02; H 0.33 -4.21 -2.94; H 0.81 -4.71 -1.42; Si 0.23 -2.34 -1.47; H -0.96 -1.35 -0.97; N -0.10 -1.69 -3.05; H -0.76 -0.95 -3.20; H 0.23 -2.10 -3.92; N 1.58 -1.33 -0.88; H 2.18 -1.75 -0.18; H 2.14 -0.93 -1.63"}], "lowest_complexes_found": [{"what": "the reactants' complex", "enthalpy_over_the_free_reactants_at_298_K_kJ_mol": {"ωB97M-V": -20.6, "PW6B95-D3(BJ)": -22.2, "PBE0-D3(BJ)": -19.5, "r²SCAN-D4": -17.9, "range": "4.3 kJ/mol, 21% of their mean size", "signs": "agree"}, "entropy_at_298_K_J_mol_K": -163.1, "parting": ["Mo–C 2.33 Å, order 0.41; summed over that group's 5 donor atoms, 1.80", "Si–H 1.49 Å, order 0.95"], "forming": ["Mo–H 3.77 Å, order 0.00", "Si–C 4.95 Å, order 0.00"], "charge_on_the_first_reactants_atoms_e": 0.02}]}], "rates": {"°C": [100, 200, 300, 400], "log10_rate_constant_cm3_per_molecule_and_s": {"ωB97M-V": [-50.6, -41.5, -35.6, -31.4], "PW6B95-D3(BJ)": [-52.3, -42.9, -36.7, -32.3], "PBE0-D3(BJ)": [-50.8, -41.7, -35.7, -31.5], "r²SCAN-D4": [-50.8, -41.7, -35.7, -31.5], "range": [1.7, 1.4, 1.1, 0.9]}, "ωB97M-V_log10_chance_per_collision": [-41.1, -32.0, -26.1, -22.0], "ωB97M-V_limited_at_300_°C_by": "the products' parting, so this is only a ceiling, and the need to line up can make the real rate far lower", "ωB97M-V_tunnelling_factor_at_the_highest_saddle": [1.0, 1.0, 1.0, 1.0]}, "doubts": ["Some of these results are doubtful; see the notes after them."], "notes_on_the_results": {"doubts": ["The highest saddle is also held by another of the model's groups (Mo–N 2.25 Å, order 0.40). Unless that is a neighbouring group of the site itself, a surface may not offer it, so the saddle may lie too low."]}, "run_times": ["search over shapes, conformers and spins, with the learned potential OrbMol-v2, 4 runs (8 to 23 atoms): 30 to 176 s each on 4 vCPUs (AMD EPYC).", "ωB97X-D3(BJ) relaxations and vibrations, and single points in four functionals, in PySCF, 2 runs (8 to 20 atoms): 2,791 to 6,483 s each on 16 vCPUs (AMD EPYC).", "ωB97X-D3(BJ) relaxations and vibrations, and single points in four functionals, in PySCF, 2 runs (11 to 23 atoms): 147 to 2,328 s each on 8 vCPUs (AMD EPYC).", "search for a reaction's path, with the learned potential OrbMol-v2 (31 atoms): 2,705 s on 16 vCPUs (AMD EPYC).", "ωB97X-D3(BJ) saddle search and vibrations, and single points in four functionals, in PySCF (31 atoms): 5,157 s on 32 vCPUs (AMD EPYC).", "ωB97X-D3(BJ) relaxation of a complex, its vibrations, and single points in four functionals, in PySCF (31 atoms): 8,950 s on 32 vCPUs (Intel Xeon)."]}